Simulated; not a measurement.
{"formula": "Y3Ni2Rh2Si4", "space_group": "Immm", "property": "Bader charges", "method": {"name": "r²SCAN, with Bader's analysis of the density", "program": "our DFT code", "known_error": "In our tests on over 100 crystals, our DFT code's and VASP's mean charges of an element differed by 0.01 e in the median, and by about 0.3 e at most, in perchlorates, where our DFT code's match a calculation with all the electrons."}, "notes": ["Sites are numbered by element in the order of the structure's list, and are given only where an element's atoms differ by 0.05 e or more.", "A Bader charge is not an oxidation state: in a salt it's usually smaller, and in an alloy it also counts how the atoms share the space.", "Our own script averages the atoms' charges, and gives any maximum of the density on a bond between two like atoms of a non-metal or metalloid to those atoms.", "Electrons between the atoms, as in an electride, count as an atom's unless the density has a maximum there."], "values": {"mean_charges_e": {"Y": 1.76, "Ni": -1.03, "Rh": -1.08, "Si": -0.26}, "charges_of_unlike_sites_e": {"Si1": -0.84, "Si2": 0.31}, "mean_basin_volumes_Å3": {"Y": 14.9, "Ni": 18.5, "Rh": 18.9, "Si": 17.4}}, "structure": {"cell": {"a": 4.022, "b": 4.036, "c": 23.309}, "sites": [["Y", "2a", 0, 0, 0], ["Y", "4j", 0.5, 0, 0.3561], ["Ni", "4j", 0.5, 0, 0.0971], ["Rh", "4i", 0, 0, 0.2492], ["Si", "4i", 0, 0, 0.4486], ["Si", "4j", 0.5, 0, 0.1942]], "relaxed_in": "r²SCAN", "starting_structure": "a guess, made by putting other elements into another crystal's structure, and relaxing or resizing it with learned potentials"}, "ground_state": {"method": "r²SCAN", "program": "our DFT code", "energy_above_hull_meV_per_atom": 0, "magnetic_order": "none"}, "run_times": {"this_property": ["Our DFT code, r²SCAN single point with Bader charges (11 atoms, 528 k-points): 16 s on 16 vCPUs (AMD EPYC)."]}}